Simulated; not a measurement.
{"formula": "LuRuO4", "space_group": "P2_1/c", "property": "Bader charges", "method": {"name": "r²SCAN, with Bader's analysis of the density", "program": "our DFT code", "known_error": "In our tests on over 100 crystals, our DFT code's and VASP's mean charges of an element differed by 0.01 e in the median, and by about 0.3 e at most, in perchlorates, where our DFT code's match a calculation with all the electrons."}, "notes": ["Sites are numbered by element in the order of the structure's list, and are given only where an element's atoms differ by 0.05 e or more.", "A Bader charge is not an oxidation state: in a salt it's usually smaller, and in an alloy it also counts how the atoms share the space.", "Our own script averages the atoms' charges, and gives any maximum of the density on a bond between two like atoms of a non-metal or metalloid to those atoms.", "The remaining notes are on the crystal's structure and ground state.", "r²SCAN can choose the wrong magnetic order, or give one to a crystal that really has none."], "caution": "The crystal's structure or ground state is in some doubt; see the notes after the results.", "values": {"mean_charges_e": {"Lu": 2.25, "Ru": 2.16, "O": -1.1}, "charges_of_unlike_sites_e": {"O1": -1.25, "O2": -1.13, "O3": -1.04, "O4": -1.0}, "mean_basin_volumes_Å3": {"Lu": 11.7, "Ru": 9.9, "O": 12.0}}, "structure": {"cell": {"a": 7.408, "b": 5.214, "c": 7.298, "beta": 98.72}, "sites": [["Lu", "4e", 0.1527, 0.2176, 0.3892], ["Ru", "4e", 0.337, 0.729, 0.1959], ["O", "4e", 0.1078, 0.5205, 0.176], ["O", "4e", 0.1874, 0.0128, 0.1174], ["O", "4e", 0.3296, 0.6255, 0.9416], ["O", "4e", 0.4341, 0.1025, 0.8055]], "relaxed_in": "r²SCAN", "starting_structure": "a guess, made by putting other elements into another crystal's structure, and relaxing or resizing it with learned potentials"}, "ground_state": {"method": "r²SCAN", "program": "our DFT code", "energy_above_hull_meV_per_atom": 0, "magnetic_order": "antiferromagnetic"}, "notes_on_the_results": {"notes": ["The remaining notes are on the crystal's structure and ground state.", "Without a U, the gap in r²SCAN of a compound with moments on an open d shell can be several times too narrow.", "The ground state leaves out spin–orbit coupling, which is strong on Ru, and can change or remove the moments, and with them the order and any gap."]}, "run_times": {"this_property": ["Our DFT code, r²SCAN single point with Bader charges (48 atoms, 80 k-points, spin-polarised): 91 s on 16 vCPUs (AMD EPYC)."]}}